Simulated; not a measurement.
{"series": "Thermal ALD on γ-TiAl(110) from Ti(N(CH3)2)3Cp", "what_changes": "the co-reactant", "about": "These values are gathered from the members' own records, and the series may have further members that aren't given here. A pair of members is compared in the methods that have both. The methods disagree on it if two put it in opposite orders, each by more than any stated margin, and it's otherwise too close to tell if one is within that margin. Signs are counted likewise. A percentage is null where the mean size is within the margin. Agreement between methods doesn't show that they're right.", "quantities": [{"quantity": "the width of the film's window of self-limited growth up to 400 °C, in K (25 for each temperature in it)", "methods_and_checks": ["Our own mean-field simulations of thermal ALD on one face of the film, every 25 °C from 50 to 650 °C, with rate constants from plane-wave DFT: rev-vdW-DF2's structures and vibrations, and each functional's single points. Doses are 10 Pa of the precursor for 2 s and 100 Pa of each co-reactant for 10 s. optB88-vdW is close kin to rev-vdW-DF2, and RPBE has no dispersion, which can give a molecule a false barrier to landing. The model has only the film's own surface and buries free carbon only where a quantity says so, so it can miss the decomposition that ends a real window. It assumes that by-products never return, so that an uphill cycle can run, that a dose of Si or B limits itself, and that just one layer of a compound film can react in a cycle, and mixes freely. It also assumes that H and a co-reactant's own species don't crowd the precursor's, though in DFT's layers they do. Many windows rest on that, so a note gives rev-vdW-DF2's value with shared crowding where it differs. Each cycle has its own list of steps, whose choice can change a carbon-bearing precursor's growth hundreds of times, and decide whether there is any. A full layer can jam, since a step's products need their whole size in it, which can give a false lack of growth. Growth can be very sensitive to those sizes: making one residue 7% smaller cut one cycle's a hundredfold, and giving fragments that differ only in H their own sizes, in place of one, moved some onsets by over 200 K, in several functionals alike. Growth counts as the film's where it's near its composition, the precursor doesn't go on depositing with its residues, and no one foreign solid stays favoured, with over one atom a nm² of its foreign elements on the face, through all the doses (in unlimited growth, the precursor's) of the last cycle, or of most of the last ones where they swing. One usually is after some dose, so a real film may be impure. Growth doesn't count as self-limited where a longer dose of the precursor, or of a co-reactant with Al or Zn, was found to raise the deposit steeply, to several layers. All four functionals put every checked deposition from a halide, a carbonyl or RuO4 too far uphill, by about half of its enthalpy's mean size, so a lack of growth, or etching, may be false even where they agree. This model missed our pass mark against published processes (70% of each outcome right, and temperatures within 50 K, better than guessing their median and 75% in order). So did an earlier version, whose cases guided its changes. It ran at its own doses, on flat faces, and is fitted to no case, but wasn't built blind to any. Growth counted, self-limited or not, at any temperature that the paper tried, unless one foreign solid stayed favoured. The figures are rev-vdW-DF2's. Its new cases are too few for a pass. Of 6 processes that grew the metal, it grew it in 3, but all of those are just old cases with one more dose. In 6 that grew an oxide or a nitride, it grew no metal, but nothing else either. For 7 precursors, its temperatures of decomposition were a mean 219 K from the published ones (42% of the absolute temperature; +162 K with its sign), or 120 K (23%; +40 K) if their carbon can become graphite, against 85 K for guessing their median. Many of the published ones are only upper bounds, and one is disputed. On the old cases, which are no test of the changes, it grew the metal in 19 of the 24 that did (RPBE in 4, and rev-vdW-DF2 in 2 if every adsorbate crowds every other), and wrongly in 3 of the 11 that didn't. It was off by 78 K (16%; +58 K) in 18 lowest reported temperatures of growth, against 47 K for guessing, and by 267 K (50%; +255 K) in 8 of decomposition, or 126 K (24%; +37 K) with graphite, against 86 K. Temperatures outside 50 to 650 °C count as those ends, and without graphite 9 of the 15 precursors didn't decompose below 650 °C. Most of the processes that grew the metal burn the ligands of Ru, Rh or Ir, and none confirms the model's growth from a chloride, or of a silicide or an aluminide. The model also missed our pass mark on published processes for Co, Cu, Ni, Pt, W and four nitrides, with no silicide or aluminide among them. They were listed beforehand, but the model was then changed after runs on closely related cycles, and a few weren't calculated. In rev-vdW-DF2 it grew the metal in 13 of 15 that did (7 if every adsorbate crowds every other, and 4 in RPBE), though two of those were only a Cu precursor's own decomposition. The count stayed at 13 until more of nitrogen's steps were added, which made it 14, but that came after these results had been seen, so the gain is no test. It grew the metal in just 2 of 12 more that had been set aside as poorer tests. It grew a conducting nitride in 2 of 10 that did, and only from 450 °C. Of 28 that gave an oxide, another nitride or nothing, it wrongly grew the conductor in 11 (4 with that crowding), and nothing in 14. With O₂ or O₃ as the only co-reactant, all 12 processes of Co, Cu, Ni and W really gave oxides, but it gave the metal in 7. It was off by a mean 122 K (23% of the absolute temperature; +89 K with its sign) in 11 lowest reported temperatures of growth, most of all on the nitrides, against 79 K for guessing their median. In 11 temperatures of decomposition, many only bounds and none on Cu or Ni, it was off by 264 K (51%; +264 K), or 135 K (26%; +84 K) with graphite, against 66 K. Those figures count as 650 °C the 2 that didn't grow below that, and the 7 that didn't decompose (1 with graphite)."], "members": [{"member": "Al(C2H5)3", "note": "The precursor's carbon has no sink in the model's main runs, so any that stays shuts the face, and limits the growth by assumption. A lack of deposition by the precursor alone, or a window's upper end, is therefore no sign that it's stable. In the other limit, if its carbon can also become graphite with no barrier, which may be too easy, the precursor alone still stops up to 650 °C in rev-vdW-DF2. Other residues, or fragments that don't reach bare C, can still shut the face, so that is no sign of stability either. Near or below the simulated amounts of C*, DFT's layers rebuild the face or react, so their saturation is unsure, and a real face may go on reacting.", "rev-vdW-DF2": 0.0, "r²SCAN+rVV10": 0.0, "optB88-vdW": 0.0, "RPBE": 0.0}, {"member": "Al(CH3)2Cl and then H2", "note": "The precursor's carbon has no sink in the model's main runs, so any that stays shuts the face, and limits the growth by assumption. A lack of deposition by the precursor alone, or a window's upper end, is therefore no sign that it's stable. In the other limit, if its carbon can also become graphite with no barrier, which may be too easy, the precursor alone still stops up to 650 °C in rev-vdW-DF2. Other residues, or fragments that don't reach bare C, can still shut the face, so that is no sign of stability either. Up to 400 °C the film is etched as TiCl4 in only some functionals (200 to 250 °C in rev-vdW-DF2; 200 to 250 °C in optB88-vdW), so that may be their error. Near or below the simulated amounts of C*, DFT's layers rebuild the face or react, so their saturation is unsure, and a real face may go on reacting.", "rev-vdW-DF2": 0.0, "r²SCAN+rVV10": 0.0, "optB88-vdW": 0.0, "RPBE": 0.0}, {"member": "Al(CH3)3", "note": "The precursor's carbon has no sink in the model's main runs, so any that stays shuts the face, and limits the growth by assumption. A lack of deposition by the precursor alone, or a window's upper end, is therefore no sign that it's stable. In the other limit, if its carbon can also become graphite with no barrier, which may be too easy, the precursor alone still stops up to 650 °C in rev-vdW-DF2. Other residues, or fragments that don't reach bare C, can still shut the face, so that is no sign of stability either. Near or below the simulated amounts of C*, DFT's layers rebuild the face or react, so their saturation is unsure, and a real face may go on reacting.", "rev-vdW-DF2": 0.0, "r²SCAN+rVV10": 0.0, "optB88-vdW": 0.0, "RPBE": 0.0}, {"member": "Al(CH3)3 and then H2", "note": "The precursor's carbon has no sink in the model's main runs, so any that stays shuts the face, and limits the growth by assumption. A lack of deposition by the precursor alone, or a window's upper end, is therefore no sign that it's stable. In the other limit, if its carbon can also become graphite with no barrier, which may be too easy, the precursor alone still stops up to 650 °C in rev-vdW-DF2. Other residues, or fragments that don't reach bare C, can still shut the face, so that is no sign of stability either. Near or below the simulated amounts of C*, DFT's layers rebuild the face or react, so their saturation is unsure, and a real face may go on reacting.", "rev-vdW-DF2": 0.0, "r²SCAN+rVV10": 0.0, "optB88-vdW": 0.0, "RPBE": 0.0}, {"member": "Al(CH3CH(CH2)CH3)3", "note": "The precursor's carbon has no sink in the model's main runs, so any that stays shuts the face, and limits the growth by assumption. A lack of deposition by the precursor alone, or a window's upper end, is therefore no sign that it's stable. In the other limit, if its carbon can also become graphite with no barrier, which may be too easy, the precursor alone still stops up to 650 °C in rev-vdW-DF2. Other residues, or fragments that don't reach bare C, can still shut the face, so that is no sign of stability either. Near or below the simulated amounts of C*, DFT's layers rebuild the face or react, so their saturation is unsure, and a real face may go on reacting.", "rev-vdW-DF2": 0.0, "r²SCAN+rVV10": 0.0, "optB88-vdW": 0.0, "RPBE": 0.0}, {"member": "Al(N(CH3)2)3 and then H2", "note": "The precursor's carbon has no sink in the model's main runs, so any that stays shuts the face, and limits the growth by assumption. A lack of deposition by the precursor alone, or a window's upper end, is therefore no sign that it's stable. In the other limit, if its carbon can also become graphite with no barrier, which may be too easy, the precursor alone still stops up to 650 °C in rev-vdW-DF2. Other residues, or fragments that don't reach bare C, can still shut the face, so that is no sign of stability either. Near or below the simulated amounts of C* and N*, DFT's layers rebuild the face or react, so their saturation is unsure, and a real face may go on reacting.", "rev-vdW-DF2": 0.0, "r²SCAN+rVV10": 0.0, "optB88-vdW": 0.0, "RPBE": 0.0}, {"member": "AlCl3 and then H2", "note": "The precursor's carbon has no sink in the model's main runs, so any that stays shuts the face, and limits the growth by assumption. A lack of deposition by the precursor alone, or a window's upper end, is therefore no sign that it's stable. In the other limit, if its carbon can also become graphite with no barrier, which may be too easy, the precursor alone still stops up to 650 °C in rev-vdW-DF2. Other residues, or fragments that don't reach bare C, can still shut the face, so that is no sign of stability either. In rev-vdW-DF2 at 325 to 400 °C a dose converts or removes nearly all of the main solid in the one layer within reach, so with a deeper reach it might go on. Near or below the simulated amounts of C* and Cl*, DFT's layers rebuild the face or react, so their saturation is unsure, and a real face may go on reacting.", "rev-vdW-DF2": 0.0, "r²SCAN+rVV10": 0.0, "optB88-vdW": 0.0, "RPBE": 0.0}, {"member": "AlH(CH3)2", "note": "The precursor's carbon has no sink in the model's main runs, so any that stays shuts the face, and limits the growth by assumption. A lack of deposition by the precursor alone, or a window's upper end, is therefore no sign that it's stable. In the other limit, if its carbon can also become graphite with no barrier, which may be too easy, the precursor alone still stops up to 650 °C in rev-vdW-DF2. Other residues, or fragments that don't reach bare C, can still shut the face, so that is no sign of stability either. Near or below the simulated amounts of C*, DFT's layers rebuild the face or react, so their saturation is unsure, and a real face may go on reacting.", "rev-vdW-DF2": 0.0, "r²SCAN+rVV10": 0.0, "optB88-vdW": 0.0, "RPBE": 0.0}, {"member": "AlH3(N(CH3)3)", "note": "The precursor's carbon has no sink in the model's main runs, so any that stays shuts the face, and limits the growth by assumption. A lack of deposition by the precursor alone, or a window's upper end, is therefore no sign that it's stable. In the other limit, if its carbon can also become graphite with no barrier, which may be too easy, the precursor alone still stops up to 650 °C in rev-vdW-DF2. Other residues, or fragments that don't reach bare C, can still shut the face, so that is no sign of stability either. Near or below the simulated amounts of C* and N*, DFT's layers rebuild the face or react, so their saturation is unsure, and a real face may go on reacting.", "rev-vdW-DF2": 0.0, "r²SCAN+rVV10": 0.0, "optB88-vdW": 0.0, "RPBE": 0.0}, {"member": "AlI3 and then H2", "note": "The precursor's carbon has no sink in the model's main runs, so any that stays shuts the face, and limits the growth by assumption. A lack of deposition by the precursor alone, or a window's upper end, is therefore no sign that it's stable. In the other limit, if its carbon can also become graphite with no barrier, which may be too easy, the precursor alone still stops up to 650 °C in rev-vdW-DF2. Other residues, or fragments that don't reach bare C, can still shut the face, so that is no sign of stability either. In rev-vdW-DF2 at 350 to 400 °C a dose converts or removes nearly all of the main solid in the one layer within reach, so with a deeper reach it might go on. Near or below the simulated amounts of C* and I*, DFT's layers rebuild the face or react, so their saturation is unsure, and a real face may go on reacting.", "rev-vdW-DF2": 0.0, "r²SCAN+rVV10": 0.0, "optB88-vdW": 0.0, "RPBE": 0.0}], "agreement": {"margin": 25.0, "all methods but RPBE": {"on_each_member's_sign": {"agree": 0, "disagree": 0, "too_close_to_tell": 10}, "on_each_pair's_order": {"agree": 0, "disagree": 0, "too_close_to_tell": 45}}, "all methods": {"on_each_member's_sign": {"agree": 0, "disagree": 0, "too_close_to_tell": 10}, "on_each_pair's_order": {"agree": 0, "disagree": 0, "too_close_to_tell": 45}}, "r²SCAN+rVV10 against rev-vdW-DF2": {"on_each_member's_sign": {"agree": 0, "disagree": 0, "too_close_to_tell": 10}, "on_each_pair's_order": {"agree": 0, "disagree": 0, "too_close_to_tell": 45}, "mean_difference": 0.0, "mean_absolute_difference_as_percent_of_the_mean_size": null, "mean_absolute_difference_in_changes_between_members_as_percent_of_their_mean_size": null}, "optB88-vdW against rev-vdW-DF2": {"on_each_member's_sign": {"agree": 0, "disagree": 0, "too_close_to_tell": 10}, "on_each_pair's_order": {"agree": 0, "disagree": 0, "too_close_to_tell": 45}, "mean_difference": 0.0, "mean_absolute_difference_as_percent_of_the_mean_size": null, "mean_absolute_difference_in_changes_between_members_as_percent_of_their_mean_size": null}, "RPBE against rev-vdW-DF2": {"on_each_member's_sign": {"agree": 0, "disagree": 0, "too_close_to_tell": 10}, "on_each_pair's_order": {"agree": 0, "disagree": 0, "too_close_to_tell": 45}, "mean_difference": 0.0, "mean_absolute_difference_as_percent_of_the_mean_size": null, "mean_absolute_difference_in_changes_between_members_as_percent_of_their_mean_size": null}}}]}